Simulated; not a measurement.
{"material": "I4/mcm Zr₂Ni(110) on Pnnm RuP₂(010)", "family": "metals on semiconductors and insulators", "design": {"substrate": "RuP2", "film": "Zr2Ni", "fit": 1}, "method": "One abrupt interface between two stoichiometric slabs in vacuum, at 0 K, with the film strained to the substrate. Indices are on the axes of each space group's standard setting. Each crystal was relaxed beforehand in r²SCAN+rVV10 in VASP. The learned potential PET-MAD ranked its faces and endings, and with D3 chose the arrangement, and but for magnetic metals and some other magnets set the film's thinning and inner displacements and each slab's far face, which DFT holds as they are. r²SCAN+rVV10 in our DFT code (PAW, 480 eV, dipole correction) relaxed up to 6 Å on each side of the interface, and the same atoms of each slab alone, for up to three pairs of endings. The values are those of the pair with the highest work of separation less the cost of its two cuts, which is the potential's less what the bare slabs gain in DFT. Band edges are those of the unstrained bulk crystals in HSE06, plus any spin–orbit shift from r²SCAN in VASP, lined up by the atoms' potentials in each slab's middle, and followed to the interface along any field there.", "check_against_measurements": {"summary": "The barriers were compared with published measurements on 249 pairs, whatever face was measured and with a pair's two barriers related by its measured gap, and were 0.45 eV off for electrons and 0.53 for holes (root mean square), with the largest misses on wide gaps. Their differences between two substrates under one metal beat predicting none, though for electrons only narrowly without the gaps of over 5 eV, but those between two metals on one substrate didn't: they were 0.44 eV off against 0.38, though 70% of those measured at 0.2 eV or more had the right sign. The works were compared with those of 62 pairs, mostly from liquid drops on ceramics or glass and then raised by 28% (the median by which the solid metals' calculated surface energies exceed their liquids' measured surface tensions), and were 0.76 J/m² too high on average, most of all on nitrides, SiC and diamond, and their differences were worse than predicting none (1.04 against 0.54 J/m²). The dipole is unchecked. Where two metals' barriers were calculated to differ by 0.65 eV or more, the measured difference was typically a third of that, so a ranking of metals is the calculation's, and may not hold in real contacts. The 25 electron barriers that were calculated at 0.6 eV or less, with 1.5 eV or more for holes, were 0.5 eV too low on average. About a fifth of the library was added after this comparison: most of its magnets, ordered alloys and semimetals, every crystal of over 24 atoms, and those with Pr, Nd or a noble gas. Eleven electron barriers with those metals, seven of them Cr's, were then 0.77 eV off, or 0.43 without Cr on BN, which was 2.2 eV too low. Three more were stopped unfinished.", "properties": {"electron barrier": {"bar": "missed, with an error in a change of substrate of 0.63 eV, against a bar of 0.40 and 1.31 for predicting no change", "least_change_taken_as_resolved": "0.65 eV"}, "hole barrier": {"bar": "missed, with an error in a change of substrate of 0.80 eV, against a bar of 0.40 and 1.71 for predicting no change", "least_change_taken_as_resolved": "0.8 eV"}}, "failed": {"a barrier's change between two metals on one substrate": "an error of 0.44 eV, against a bar of 0.40 and 0.38 for predicting no change", "work of separation": "an error in a change of 1.04 J/m², against a bar of 0.45 and 0.54 for predicting no change"}}, "known_limit": "Against measurements of liquid metals on crystals with a gap, this method's works of separation did worse than predicting no change. They are those of ideal, clean faces, and can be many times the measured ones, above all on diamond, SiC and nitrides.", "warnings": ["Nothing tests how far the two crystals would react in time, or whether this interface could be grown. Other faces, endings or oxygen contents can give very different values."], "caution": "Some of these results are doubtful; see the notes after them.", "substrate": {"formula": "RuP2", "space_group": "Pnnm", "lattice_lengths_A": [5.105, 5.891, 2.889], "face": "(010)", "cells_in_the_ending": 1, "outer_planes_before_relaxing": "P, Ru at 0.7 Å, P at 1.5 Å, P at 2.9 Å", "on_the_relaxed_bare_face": "each element's outermost atom lies at a depth of 0.0 Å for P and 0.9 Å for Ru", "hse06_gap_eV": 1.05, "r2scan_rvv10_gap_without_spin_orbit_coupling_eV": 0.61, "spin_orbit_coupling_included": true, "bare_ionisation_energy_eV": 6.23, "bare_electron_affinity_eV": 5.18}, "film": {"formula": "Zr2Ni", "space_group": "I4/mcm", "lattice_lengths_A": [6.451, 6.451, 5.235], "face": "(110)", "cells_in_the_ending": 1, "outer_planes_before_relaxing": "Zr₂, Zr at 1.5 Å, Ni₂ at 2.3 Å", "on_the_relaxed_bare_face": "each element's outermost atom lies at a depth of 0.0 Å for Zr and 2.3 Å for Ni", "note": "The lattice lengths are the unstrained crystal's, and the bare levels the strained film's.", "bare_work_function_eV": 3.45}, "fit": "2 cells of Zr₂Ni(110) on 3 of RuP₂(010), with [1-1-1] along [100], in 44.2 Å² and 108 atoms; the film is strained by −2.9% and −4.6% in the plane and +5.1% along its normal", "values": {"electron_barrier_eV": -0.02, "hole_barrier_eV": 1.07, "work_of_separation_J_per_m2": 3.71, "shortest_distance_across_A": 2.55, "interface_dipole_eV": -1.71}, "standard_errors": {"work_of_separation_J_per_m2": 0.02, "electron_barrier_eV": 0.2, "hole_barrier_eV": 0.2, "interface_dipole_eV": 0.2, "shortest_distance_across_A": 0.2}, "definitions": {"electron_barrier_eV": "The substrate's conduction edge less the Fermi level.", "hole_barrier_eV": "The Fermi level less the substrate's valence edge.", "work_of_separation_J_per_m2": "The energy to part the interface into two relaxed slabs, with the film still strained.", "shortest_distance_across_A": "The shortest distance between an atom of the substrate and one of the film.", "interface_dipole_eV": "How far joining raises the film's levels against the substrate's, from where a common vacuum level puts them.", "standard_errors": "Rough allowances for tied endings, a field in a slab, charge in r²SCAN's bands or a semimetal's gap on the k-mesh. They aren't statistical, and leave out the method's own error."}, "search": ["the learned potential PET-MAD, with D3's dispersion, relaxed 32 placings of 2 pairs of endings, and has a work of separation of 4.27 J/m² for this one", "RuP₂ ends, before relaxing and in one cell of its face, in P, Ru at 0.7 Å, P at 1.5 Å, P at 2.9 Å", "Zr₂Ni ends, before relaxing and in one cell of its face, in Zr₂, Zr at 1.5 Å, Ni₂ at 2.3 Å"], "other_endings": ["in the same DFT with Zr₂Ni ending in Zr, Ni₂ at 0.8 Å, Zr at 1.6 Å, which ranks 0.04 J/m² behind: electron barrier 0.05 eV, hole barrier 1.00 eV, dipole −1.75 eV and work of separation 3.67 J/m², with a bare work function of 3.48 eV for Zr₂Ni and Ni–P nearest across (its joined cell's furthest atom, of P, moved 2.19 Å; less sure, for charge in r²SCAN's own bands and a rearranged joined cell)", "another pair of endings ties with the first, in this ranking or in the potential's alone, so its values could have come first"], "bonding": "shortest distance across 2.55 Å (Zr–P, the film's atom first); contacts within 1.17 times their covalent radii and 0.7 Å of both atoms' shortest: Zr–P 27.1 per nm² at 2.55–3.18 Å, Zr–Ru 13.6 per nm² at 2.83–3.11 Å", "structure": {"cell_A": [[0.0, 5.105, 0.0], [-8.667, 0.0, 0.0], [0.0, 0.0, 50.4]], "symbols": "P Ru P P Ru P P Ru P P Ru P P Ru P P Ru P P Ru P P Ru P P Ru P P Ru P P Ru P P Ru P P Ru P P Ru P P Ru P P Ru P P Ru P P Ru P P Ru P P Ru P P Ru P P Ru P P Ru P P Ru P Zr Ni Ni Zr Zr Zr Zr Ni Ni Zr Zr Zr Zr Ni Ni Zr Zr Zr Zr Ni Ni Zr Zr Zr Zr Ni Ni Zr Zr Zr Zr Ni Ni Zr Zr Zr", "substrate_atoms": 72, "positions_from_the_learned_potential_A": [[-5.78, 4.3, 7.02], [-4.34, 2.59, 7.82], [-5.78, 0.86, 8.47], [-4.33, 3.39, 9.91], [-5.78, 0.0, 10.68], [-4.33, 1.72, 11.4], [-5.78, 4.28, 12.86], [-4.33, 2.55, 13.61], [-5.78, 0.83, 14.35], [-4.33, 3.38, 15.81], [-5.78, 0.0, 16.55], [-4.33, 1.72, 17.3], [-5.78, 4.28, 18.75], [-4.33, 2.55, 19.5], [-5.78, 0.83, 20.24], [-4.33, 3.38, 21.7], [-5.78, 0.0, 22.44], [-4.33, 1.72, 23.19], [-5.78, 4.27, 24.65], [-4.34, 2.54, 25.4], [-5.78, 0.82, 26.12], [-4.32, 3.42, 27.59], [-5.77, 0.02, 28.31], [-4.39, 1.71, 29.06], [-2.89, 4.3, 7.02], [-1.45, 2.59, 7.82], [-2.89, 0.86, 8.47], [-1.44, 3.39, 9.91], [-2.89, 0.0, 10.68], [-1.44, 1.72, 11.4], [-2.89, 4.28, 12.86], [-1.44, 2.55, 13.61], [-2.89, 0.83, 14.35], [-1.44, 3.38, 15.81], [-2.89, 0.0, 16.55], [-1.44, 1.72, 17.3], [-2.89, 4.28, 18.75], [-1.44, 2.55, 19.5], [-2.89, 0.83, 20.24], [-1.44, 3.38, 21.7], [-2.89, 0.0, 22.44], [-1.44, 1.72, 23.19], [-2.89, 4.27, 24.64], [-1.45, 2.57, 25.37], [-2.9, 0.83, 26.11], [-1.44, 3.47, 27.52], [-2.88, 0.05, 28.28], [-1.44, 1.79, 28.88], [-0.0, 4.3, 7.02], [-7.22, 2.59, 7.82], [-8.67, 0.86, 8.47], [-7.22, 3.39, 9.91], [-8.67, 0.0, 10.68], [-7.22, 1.72, 11.4], [0.0, 4.28, 12.86], [-7.22, 2.55, 13.61], [0.0, 0.83, 14.35], [-7.22, 3.38, 15.81], [0.0, 0.0, 16.55], [-7.22, 1.72, 17.3], [0.0, 4.28, 18.75], [-7.22, 2.55, 19.5], [0.0, 0.83, 20.24], [-7.22, 3.38, 21.7], [0.0, 0.0, 22.44], [-7.22, 1.72, 23.19], [-8.66, 4.27, 24.64], [-7.22, 2.54, 25.4], [-8.66, 0.83, 26.11], [-7.23, 3.42, 27.59], [-0.01, 0.04, 28.27], [-7.17, 1.7, 29.06], [-7.95, 0.09, 43.38], [-7.96, 2.64, 42.67], [-1.45, 1.37, 42.66], [-5.79, 1.37, 41.74], [-8.66, 1.35, 40.31], [-7.24, 3.94, 40.31], [-5.78, 1.37, 38.75], [-1.45, 1.37, 37.87], [-7.95, 2.64, 37.87], [-7.95, 0.09, 37.0], [-6.49, 2.65, 35.47], [-5.08, 0.09, 35.48], [-7.76, 0.13, 33.9], [-7.86, 2.68, 33.05], [-1.45, 1.37, 33.29], [-5.78, 1.37, 31.51], [-0.08, 1.3, 31.07], [-7.35, 3.93, 30.44], [-3.62, 2.64, 43.38], [-3.62, 0.09, 42.67], [-5.78, 3.92, 42.66], [-1.45, 3.92, 41.74], [-4.33, 3.9, 40.31], [-2.91, 1.39, 40.31], [-1.45, 3.92, 38.75], [-5.79, 3.92, 37.87], [-3.62, 0.09, 37.87], [-3.62, 2.64, 37.0], [-2.19, 0.06, 35.48], [-0.71, 2.68, 35.49], [-3.81, 2.6, 33.91], [-3.71, 0.05, 33.05], [-5.78, 3.92, 32.78], [-1.45, 3.92, 32.42], [-4.22, 3.95, 30.45], [-2.82, 1.42, 31.08]], "relaxed_positions_A": [[-5.78, 4.3, 7.02], [-4.34, 2.59, 7.82], [-5.78, 0.86, 8.47], [-4.33, 3.39, 9.91], [-5.78, 0.0, 10.68], [-4.33, 1.72, 11.4], [-5.78, 4.28, 12.86], [-4.33, 2.55, 13.61], [-5.78, 0.83, 14.35], [-4.33, 3.38, 15.81], [-5.78, 0.0, 16.55], [-4.33, 1.72, 17.3], [-5.78, 4.28, 18.75], [-4.33, 2.55, 19.5], [-5.78, 0.83, 20.24], [-4.33, 3.38, 21.7], [-5.78, 0.0, 22.44], [-4.33, 1.72, 23.19], [-5.78, 4.26, 24.64], [-4.34, 2.54, 25.4], [-5.78, 0.81, 26.12], [-4.33, 3.42, 27.62], [-5.78, 0.01, 28.31], [-4.39, 1.7, 29.13], [-2.89, 4.3, 7.02], [-1.45, 2.59, 7.82], [-2.89, 0.86, 8.47], [-1.44, 3.39, 9.91], [-2.89, 0.0, 10.68], [-1.44, 1.72, 11.4], [-2.89, 4.28, 12.86], [-1.44, 2.55, 13.61], [-2.89, 0.83, 14.35], [-1.44, 3.38, 15.81], [-2.89, 0.0, 16.55], [-1.44, 1.72, 17.3], [-2.89, 4.28, 18.75], [-1.44, 2.55, 19.5], [-2.89, 0.83, 20.24], [-1.44, 3.38, 21.7], [-2.89, 0.0, 22.44], [-1.44, 1.72, 23.19], [-2.9, 4.27, 24.63], [-1.44, 2.56, 25.36], [-2.89, 0.82, 26.12], [-1.44, 3.48, 27.51], [-2.85, 0.04, 28.31], [-1.45, 1.8, 28.92], [-0.0, 4.3, 7.02], [-7.22, 2.59, 7.82], [-8.67, 0.86, 8.47], [-7.22, 3.39, 9.91], [-8.67, 0.0, 10.68], [-7.22, 1.72, 11.4], [0.0, 4.28, 12.86], [-7.22, 2.55, 13.61], [0.0, 0.83, 14.35], [-7.22, 3.38, 15.81], [0.0, 0.0, 16.55], [-7.22, 1.72, 17.3], [0.0, 4.28, 18.75], [-7.22, 2.55, 19.5], [0.0, 0.83, 20.24], [-7.22, 3.38, 21.7], [0.0, 0.0, 22.44], [-7.22, 1.72, 23.19], [-8.66, 4.27, 24.63], [-7.22, 2.54, 25.4], [-8.66, 0.82, 26.12], [-7.22, 3.41, 27.63], [-0.03, 0.03, 28.3], [-7.15, 1.67, 29.16], [-7.94, 0.06, 43.44], [-7.95, 2.61, 42.73], [-1.45, 1.33, 42.72], [-5.78, 1.34, 41.8], [-8.66, 1.32, 40.37], [-7.24, 3.91, 40.37], [-5.78, 1.33, 38.81], [-1.45, 1.33, 37.93], [-7.95, 2.61, 37.93], [-7.95, 0.06, 37.06], [-6.48, 2.59, 35.55], [-5.08, 0.06, 35.54], [-7.76, 0.09, 33.95], [-7.86, 2.62, 33.09], [-1.46, 1.34, 33.35], [-5.8, 1.31, 31.58], [-0.11, 1.21, 31.1], [-7.33, 3.9, 30.47], [-3.61, 2.61, 43.44], [-3.62, 0.06, 42.73], [-5.78, 3.89, 42.72], [-1.45, 3.89, 41.8], [-4.32, 3.87, 40.37], [-2.91, 1.35, 40.37], [-1.45, 3.89, 38.81], [-5.78, 3.89, 37.93], [-3.61, 0.06, 37.93], [-3.61, 2.61, 37.06], [-2.19, 0.02, 35.54], [-0.69, 2.65, 35.54], [-3.81, 2.56, 33.97], [-3.69, 0.01, 33.12], [-5.79, 3.9, 32.85], [-1.45, 3.86, 32.46], [-4.22, 3.92, 30.47], [-2.83, 1.38, 31.12]], "largest_force_eV_per_A": 0.065}, "notes_on_the_results": {"warnings": ["The Fermi level has reached r²SCAN's own conduction band, whose carriers hold it back, so the barriers are less sure. The edges are read just behind the relaxed atoms.", "A negative barrier's size isn't reliable, since the edges were corrected after the charge had settled, and the k-mesh misses the band's extremum. It means that there is little or no barrier, and that the other is about the gap."]}, "run_times": ["structure search with the learned potential PET-MAD and D3 (108 atoms): 202 s on 16 vCPUs (AMD EPYC).", "r²SCAN+rVV10 potentials and edges of a bulk crystal in our DFT code (6 atoms): 6 s on 16 vCPUs (AMD EPYC).", "HSE06 band edges of a bulk crystal in our DFT code (6 atoms): 5 s on 16 vCPUs (AMD EPYC).", "r²SCAN+rVV10 relaxation of a slab in our DFT code, 5 runs (36 to 108 atoms): 52 to 353 s each on 16 vCPUs (AMD EPYC, Intel Xeon).", "r²SCAN+rVV10 single point of a slab in our DFT code, 5 runs (36 to 108 atoms): 41 to 338 s each on 16 vCPUs (Intel Xeon)."]}